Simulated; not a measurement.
{"formula": "Fr2N2Br", "space_group": "C2/m", "property": "Bader charges", "method": {"name": "r²SCAN+rVV10, with Bader's analysis of the density", "program": "our DFT code", "known_error": "In our tests on over 100 crystals, our DFT code's and VASP's mean charges of an element differed by 0.01 e in the median, and by about 0.3 e at most, in perchlorates, where our DFT code's match a calculation with all the electrons."}, "notes": ["A Bader charge is not an oxidation state: in a salt it's usually smaller, and in an alloy it also counts how the atoms share the space.", "Our own script averages the atoms' charges, and gives any maximum of the density on a bond between two like atoms of a non-metal or metalloid to those atoms.", "Electrons between the atoms, as in an electride, count as an atom's unless the density has a maximum there.", "The values leave out spin–orbit coupling.", "The remaining notes are on the crystal's structure and ground state.", "Nearly all the compounds of Fr from which the hull is built are copies of like elements' compounds, so a missing competing phase is likelier than usual.", "r²SCAN+rVV10 can give a metal moments that are too large, or that the real one lacks, and can choose the wrong order."], "caution": "The crystal's structure or ground state is in some doubt; see the notes after the results.", "values": {"mean_charges_e": {"Fr": 0.83, "N": -0.41, "Br": -0.83}, "mean_basin_volumes_Å3": {"Fr": 39.3, "N": 17.2, "Br": 40.3}}, "structure": {"cell": {"a": 6.255, "b": 5.797, "c": 10.532, "beta": 126.59}, "sites": [["Fr", "4i", 0.2339, 0, 0.7383], ["N", "4i", 0.4461, 0, 0.5301], ["Br", "2a", 0, 0, 0]], "relaxed_in": "r²SCAN+rVV10", "starting_structure": "a guess, made by putting other elements into another crystal's structure, with its cell estimated from like compounds, by learned potentials and a fit to DFT's volumes"}, "ground_state": {"method": "r²SCAN+rVV10", "program": "our DFT code", "energy_above_hull_meV_per_atom": 19, "magnetic_order": "ferromagnetic", "kind_of_order_is_decided_in_this_method": false}, "notes_on_the_results": {"notes": ["The remaining notes are on the crystal's structure and ground state.", "The crystal's relaxation moved far from the starting structure.", "The magnetic order is undecided, since a rougher run with opposed spins, which are slight within the atomic spheres, ended near or below parallel spins and wasn't followed up."]}, "run_times": {"this_property": ["Our DFT code, r²SCAN+rVV10 single point with Bader charges (5 atoms, 576 k-points, spin-polarised): 24 s on 16 vCPUs (Intel Xeon)."]}}